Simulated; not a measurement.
{"series": "Solutes and the host's own atoms diffusing along the coincidence interface of Ir(111) with TiN(001)", "what_changes": "the moving element", "about": "These values are gathered from the members' own records, and the series may have further members that aren't given here. A pair of members is compared in the methods that have both. The methods disagree on it if two put it in opposite orders, each by more than any stated margin, and it's otherwise too close to tell if one is within that margin. Signs are counted likewise. A percentage is null where the mean size is within the margin. Agreement between methods doesn't show that they're right.", "quantities": [{"quantity": "activation energy in the easiest direction, in eV", "methods_and_checks": ["r²SCAN forms and saddles in the DFT code, from a learned potential's search, with the other methods as single points on those structures, scaled to their own lattices. They're at 0 K, with one defect in a small periodic cell. Each activation energy counts from the lowest state in its own cell, so an interface that binds the mover can have a higher one than the crystal and still carry more. H, B, C, N and O were made to travel only as interstitials. Guests weren't tried inside the liner or cap. This sort missed its lab check, of activation energies along wires' interfaces. Differences between liners or caps were off by 0.39 eV, or 128% of their measured size. Real liners and caps are often amorphous, and ours are crystals."], "members": [{"member": "H", "r²SCAN": 0.32, "PBEsol": 0.3, "RPBE": 0.27}, {"member": "B", "r²SCAN": 2.89, "PBEsol": 2.83, "RPBE": 2.65}, {"member": "C", "r²SCAN": 2.21, "PBEsol": 2.38, "RPBE": 2.07}, {"member": "N", "r²SCAN": 1.57, "PBEsol": 1.28, "RPBE": 1.4}, {"member": "O", "r²SCAN": 1.85, "PBEsol": 1.65, "RPBE": 1.63}, {"member": "F", "r²SCAN": 1.82, "PBEsol": 1.72, "RPBE": 1.67}, {"member": "Si", "r²SCAN": 2.82, "PBEsol": 2.9, "RPBE": 2.57}, {"member": "S", "r²SCAN": 2.11, "PBEsol": 2.41, "RPBE": 1.99}, {"member": "Cl", "r²SCAN": 2.95, "PBEsol": 3.1, "RPBE": 2.77}, {"member": "Ir's own atoms", "r²SCAN": 2.83, "PBEsol": 2.77, "RPBE": 2.55}, {"member": "Th", "r²SCAN": 3.25, "PBEsol": 3.32, "RPBE": 3.11}], "agreement": {"margin": 0.05, "all methods": {"on_each_member's_sign": {"agree": 11, "disagree": 0}, "on_each_pair's_order": {"agree": 51, "disagree": 1, "too_close_to_tell": 3}}, "PBEsol against r²SCAN": {"on_each_member's_sign": {"agree": 11, "disagree": 0}, "on_each_pair's_order": {"agree": 51, "disagree": 1, "too_close_to_tell": 3}, "mean_difference": 0.00364, "mean_absolute_difference_as_percent_of_the_mean_size": 6.1, "mean_absolute_difference_in_changes_between_members_as_percent_of_their_mean_size": 21.5}, "RPBE against r²SCAN": {"on_each_member's_sign": {"agree": 11, "disagree": 0}, "on_each_pair's_order": {"agree": 53, "disagree": 0, "too_close_to_tell": 2}, "mean_difference": -0.176, "mean_absolute_difference_as_percent_of_the_mean_size": 7.9, "mean_absolute_difference_in_changes_between_members_as_percent_of_their_mean_size": 8.3}}}, {"quantity": "segregation energy of the lowest state, in eV (negative where it's bound)", "methods_and_checks": ["r²SCAN forms and saddles in the DFT code, from a learned potential's search, with the other methods as single points on those structures, scaled to their own lattices. They're at 0 K, with one defect in a small periodic cell. Each activation energy counts from the lowest state in its own cell, so an interface that binds the mover can have a higher one than the crystal and still carry more. H, B, C, N and O were made to travel only as interstitials. Guests weren't tried inside the liner or cap. This sort missed its lab check, of activation energies along wires' interfaces. Differences between liners or caps were off by 0.39 eV, or 128% of their measured size. Real liners and caps are often amorphous, and ours are crystals."], "members": [{"member": "H", "r²SCAN": -0.83, "PBEsol": -0.79, "RPBE": -0.76}, {"member": "B", "r²SCAN": -2.46, "PBEsol": -2.68, "RPBE": -2.3}, {"member": "C", "r²SCAN": -2.37, "PBEsol": -2.59, "RPBE": -2.21}, {"member": "N", "r²SCAN": -2.01, "PBEsol": -2.23, "RPBE": -1.96}, {"member": "O", "r²SCAN": -2.58, "PBEsol": -2.69, "RPBE": -2.44}, {"member": "F", "r²SCAN": -2.66, "PBEsol": -2.62, "RPBE": -2.57}, {"member": "Si", "r²SCAN": -0.53, "PBEsol": -0.58, "RPBE": -0.57}, {"member": "S", "r²SCAN": -1.42, "PBEsol": -1.48, "RPBE": -1.33}, {"member": "Cl", "r²SCAN": -2.45, "PBEsol": -2.45, "RPBE": -2.42}, {"member": "Th", "r²SCAN": -1.75, "PBEsol": -1.99, "RPBE": -1.79}], "agreement": {"margin": 0.05, "all methods": {"on_each_member's_sign": {"agree": 10, "disagree": 0}, "on_each_pair's_order": {"agree": 38, "disagree": 4, "too_close_to_tell": 3}}, "PBEsol against r²SCAN": {"on_each_member's_sign": {"agree": 10, "disagree": 0}, "on_each_pair's_order": {"agree": 39, "disagree": 3, "too_close_to_tell": 3}, "mean_difference": -0.104, "mean_absolute_difference_as_percent_of_the_mean_size": 6.3, "mean_absolute_difference_in_changes_between_members_as_percent_of_their_mean_size": 15.4}, "RPBE against r²SCAN": {"on_each_member's_sign": {"agree": 10, "disagree": 0}, "on_each_pair's_order": {"agree": 43, "disagree": 0, "too_close_to_tell": 2}, "mean_difference": 0.071, "mean_absolute_difference_as_percent_of_the_mean_size": 4.6, "mean_absolute_difference_in_changes_between_members_as_percent_of_their_mean_size": 10.0}}}, {"quantity": "activation energy in the easiest direction less the perfect crystal's, in eV", "methods_and_checks": ["r²SCAN forms and saddles in the DFT code, from a learned potential's search, with the other methods as single points on those structures, scaled to their own lattices. They're at 0 K, with one defect in a small periodic cell. Each activation energy counts from the lowest state in its own cell, so an interface that binds the mover can have a higher one than the crystal and still carry more. H, B, C, N and O were made to travel only as interstitials. Guests weren't tried inside the liner or cap. This sort missed its lab check, of activation energies along wires' interfaces. Differences between liners or caps were off by 0.39 eV, or 128% of their measured size. Real liners and caps are often amorphous, and ours are crystals."], "members": [{"member": "H", "r²SCAN": 0.02, "PBEsol": -0.13, "RPBE": -0.04}, {"member": "B", "r²SCAN": 0.49, "PBEsol": 0.33, "RPBE": 0.39}, {"member": "C", "r²SCAN": 0.66, "PBEsol": 0.65, "RPBE": 0.58}, {"member": "N", "r²SCAN": -0.69, "PBEsol": -0.82, "RPBE": -0.61}, {"member": "O", "r²SCAN": -1.01, "PBEsol": -1.0, "RPBE": -1.0}, {"member": "F", "r²SCAN": -1.11, "PBEsol": -1.55, "RPBE": -1.14}, {"member": "Si", "r²SCAN": -0.4, "PBEsol": -0.71, "RPBE": -0.41}, {"member": "S", "r²SCAN": -0.6, "PBEsol": -0.61, "RPBE": -0.64}, {"member": "Cl", "r²SCAN": -0.24, "PBEsol": -0.37, "RPBE": -0.21}, {"member": "Ir's own atoms", "r²SCAN": -1.5, "PBEsol": -1.93, "RPBE": -1.52}, {"member": "Th", "r²SCAN": 0.26, "PBEsol": -0.06, "RPBE": 0.24}], "agreement": {"margin": 0.05, "all methods": {"on_each_member's_sign": {"agree": 9, "disagree": 1, "too_close_to_tell": 1}, "on_each_pair's_order": {"agree": 53, "disagree": 1, "too_close_to_tell": 1}}, "PBEsol against r²SCAN": {"on_each_member's_sign": {"agree": 9, "disagree": 1, "too_close_to_tell": 1}, "on_each_pair's_order": {"agree": 54, "disagree": 1}, "mean_difference": -0.189, "mean_absolute_difference_as_percent_of_the_mean_size": 30.1, "mean_absolute_difference_in_changes_between_members_as_percent_of_their_mean_size": 23.0}, "RPBE against r²SCAN": {"on_each_member's_sign": {"agree": 10, "disagree": 0, "too_close_to_tell": 1}, "on_each_pair's_order": {"agree": 54, "disagree": 0, "too_close_to_tell": 1}, "mean_difference": -0.0218, "mean_absolute_difference_as_percent_of_the_mean_size": 6.9, "mean_absolute_difference_in_changes_between_members_as_percent_of_their_mean_size": 7.1}}}, {"quantity": "activation energy of that mover's dilute flux in the easiest direction less the perfect crystal's, in eV (with the segregation energy counted)", "methods_and_checks": ["r²SCAN forms and saddles in the DFT code, from a learned potential's search, with the other methods as single points on those structures, scaled to their own lattices. They're at 0 K, with one defect in a small periodic cell. Each activation energy counts from the lowest state in its own cell, so an interface that binds the mover can have a higher one than the crystal and still carry more. H, B, C, N and O were made to travel only as interstitials. Guests weren't tried inside the liner or cap. This sort missed its lab check, of activation energies along wires' interfaces. Differences between liners or caps were off by 0.39 eV, or 128% of their measured size. Real liners and caps are often amorphous, and ours are crystals."], "members": [{"member": "H", "r²SCAN": -0.81, "PBEsol": -0.91, "RPBE": -0.8}, {"member": "B", "r²SCAN": -1.97, "PBEsol": -2.35, "RPBE": -1.91}, {"member": "C", "r²SCAN": -1.71, "PBEsol": -1.94, "RPBE": -1.62}, {"member": "N", "r²SCAN": -2.7, "PBEsol": -3.05, "RPBE": -2.57}, {"member": "O", "r²SCAN": -3.59, "PBEsol": -3.69, "RPBE": -3.44}, {"member": "F", "r²SCAN": -3.77, "PBEsol": -4.17, "RPBE": -3.71}, {"member": "Si", "r²SCAN": -0.93, "PBEsol": -1.29, "RPBE": -0.98}, {"member": "S", "r²SCAN": -2.02, "PBEsol": -2.09, "RPBE": -1.96}, {"member": "Cl", "r²SCAN": -2.7, "PBEsol": -2.82, "RPBE": -2.64}, {"member": "Th", "r²SCAN": -1.49, "PBEsol": -2.05, "RPBE": -1.55}], "agreement": {"margin": 0.05, "all methods": {"on_each_member's_sign": {"agree": 10, "disagree": 0}, "on_each_pair's_order": {"agree": 41, "disagree": 2, "too_close_to_tell": 2}}, "PBEsol against r²SCAN": {"on_each_member's_sign": {"agree": 10, "disagree": 0}, "on_each_pair's_order": {"agree": 41, "disagree": 1, "too_close_to_tell": 3}, "mean_difference": -0.267, "mean_absolute_difference_as_percent_of_the_mean_size": 12.3, "mean_absolute_difference_in_changes_between_members_as_percent_of_their_mean_size": 16.1}, "RPBE against r²SCAN": {"on_each_member's_sign": {"agree": 10, "disagree": 0}, "on_each_pair's_order": {"agree": 43, "disagree": 0, "too_close_to_tell": 2}, "mean_difference": 0.051, "mean_absolute_difference_as_percent_of_the_mean_size": 3.4, "mean_absolute_difference_in_changes_between_members_as_percent_of_their_mean_size": 6.5}}}]}